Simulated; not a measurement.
{"formula": "Rb2SnGe3O9", "space_group": "P6_3/m", "property": "Bader charges", "method": {"name": "r²SCAN, with Bader's analysis of the density", "program": "our DFT code", "known_error": "In our tests on over 100 crystals, our DFT code's and VASP's mean charges of an element differed by 0.01 e in the median, and by about 0.3 e at most, in perchlorates, where our DFT code's match a calculation with all the electrons."}, "notes": ["A Bader charge is not an oxidation state: in a salt it's usually smaller, and in an alloy it also counts how the atoms share the space.", "Our own script averages the atoms' charges, and gives any maximum of the density on a bond between two like atoms of a non-metal or metalloid to those atoms.", "The values leave out spin–orbit coupling.", "The remaining notes are on the crystal's structure and ground state.", "The gap in r²SCAN is typically 20 to 30% too narrow, by our tests."], "structure": {"cell": {"a": 7.15, "c": 10.483}, "sites": [["Rb", "4f", "1/3", "2/3", 0.0568], ["Sn", "2b", 0, 0, 0], ["Ge", "6h", 0.3719, 0.1291, 0.25], ["O", "6h", 0.4828, 0.4121, 0.25], ["O", "12i", 0.013, 0.7684, 0.6083]], "relaxed_in": "r²SCAN", "starting_structure": "a guess, made by putting other elements into another crystal's structure, and relaxing or resizing it with learned potentials"}, "values": {"mean_charges_e": {"Rb": 0.89, "Sn": 2.69, "Ge": 2.48, "O": -1.32}, "mean_basin_volumes_Å3": {"Rb": 26.1, "Sn": 9.6, "Ge": 8.0, "O": 16.3}}, "ground_state": {"method": "r²SCAN", "program": "our DFT code", "energy_above_hull_meV_per_atom": 0, "magnetic_order": "none"}, "run_times": {"this_property": ["Our DFT code, r²SCAN single point with Bader charges (30 atoms, 108 k-points): 15 s on 16 vCPUs (Intel Xeon)."]}}